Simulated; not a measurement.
{"formula": "Y2Cu7Ga3", "space_group": "P2/m", "property": "plasma frequency and Fermi velocity", "method": {"name": "r²SCAN", "program": "The DFT code and BoltzTraP2 26.3.1", "known_error": "In our tests on 28 metals, its plasma frequencies missed the measured ones by 13% in the median and were mostly too high, most of all in the magnets Fe and FeSn, at 1.7 and 2.6 times the measured."}, "notes": ["BoltzTraP2 interpolated the bands from 6204 irreducible k-points. The sums over the Fermi surface are at 300 K, without spin–orbit coupling. The plasma frequency is Drude's, unscreened. All electrons are taken to have one mean free path λ, which isn't calculated. Correlations that make electrons heavier are left out."], "structure": {"cell": {"a": 5.057, "b": 4.104, "c": 8.803, "beta": 90.76}, "sites": [["Y", "2m", 0.2501, 0, 0.2486], ["Cu", "1b", 0, 0.5, 0], ["Cu", "1e", 0.5, 0.5, 0], ["Cu", "1f", 0, 0.5, 0.5], ["Cu", "2m", 0.2453, 0, 0.5822], ["Cu", "2m", 0.2532, 0, 0.92], ["Ga", "1h", 0.5, 0.5, 0.5], ["Ga", "2n", 0.235, 0.5, 0.756]], "relaxed_in": "r²SCAN", "starting_structure": "a guess, made by putting other elements into another crystal's structure, and relaxing or resizing it with learned potentials"}, "values": {"plasma_frequency_eV": 5.14, "rms_fermi_velocity_1e5_m_per_s": 6.29, "resistivity_times_mean_free_path_1e-16_ohm_m2": 12.5, "lowest_plasma_frequency_eV": 4.6, "highest_plasma_frequency_eV": 5.64, "resistivity_times_mean_free_path_along_best_axis_1e-16_ohm_m2": 10.2, "resistivity_times_mean_free_path_along_worst_axis_1e-16_ohm_m2": 15.6}, "ground_state": {"method": "r²SCAN", "program": "dft", "energy_above_hull_meV_per_atom": 0, "magnetic_order": "none"}, "notes_on_the_results": {"notes": ["The plasma frequency is 5.64 eV along b, 5.13 along c and 4.60 along a, with a root mean square of 5.14. On their own k-mesh, these sums have 0.39 states per eV and atom at the Fermi level.", "The resistivity times λ is 10.2 × 10⁻¹⁶ Ω m² along b, 12.8 at 2° from the normal to the ab plane and 15.6 at 2° from a, with a harmonic mean of 12.5."]}, "run_times": {"this_property": ["r²SCAN single point with band energies, 17 runs (12 atoms, 252 k-points): from 14 s (bands at 116 k-points) to 35 s (bands at 320 k-points) on 16 vCPUs (AMD EPYC), summing to 7.9 min.", "BoltzTraP2, band interpolation and Boltzmann transport, 4 runs (12 atoms, 8 bands): from 10 s (116 irreducible k-points) to 45 s (2,289 irreducible k-points) on 4 vCPUs (AMD EPYC), summing to 77 s.", "BoltzTraP2, band interpolation and Boltzmann transport (12 atoms, 8 bands, 6,204 irreducible k-points): 92 s on 32 vCPUs (AMD EPYC).", "Together these used 3.0 vCPU-hours."]}}